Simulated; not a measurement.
{"property": "nucleation of a metal on a surface: a small cluster, flat against heaped", "metal": "Mo", "atoms": 6, "substrate": "graphene", "series": ["Mo clusters on graphene, by the number of atoms", "Clusters of 6 atoms on graphene, by the metal", "Clusters of 6 Mo atoms, by the substrate"], "slab": "It's one free-standing layer. Its cell has 50 atoms.", "method": "Plane-wave PAW DFT, with a dipole correction, a 4×4 k-mesh and 0.05 eV of Gaussian smearing, from which the energies are extrapolated to none. r²SCAN+rVV10 (cutoff 450 eV) chose the structures. PBEsol (420 eV) and rev-vdW-DF2 (420 eV) relaxed those again wherever they give a value, with no wider search. Each of these has its own lattice constant. In the DFT code each final energy had a search for lower electronic states with collinear spins, which doesn't try every magnetic order. There is no spin–orbit, zero-point or thermal term, and no vibrations were calculated. The free atom is in each method's lowest state, which needn't be the real atom's.", "search": "The learned potentials PET-MAD-S v1.6.0 and PET-OMat-S v1.0.0 (with D3) and a third one relaxed 490 random, grown and altered starts, and any that split or came within 4.3 Å of its periodic image was dropped. r²SCAN+rVV10 at 450 eV on a 2×2 k-mesh shifted off Γ began to relax 24 of their low structures, and went on with 8, of which 3 had the full settings. A potential also chose some of the relaxations' steps, but every structure here ends on DFT's own forces (at most 0.06 eV/Å, or 0.08 in the other relaxed methods). In PBEsol and rev-vdW-DF2 the lone adatom is a lower one, at another site or spin than the one that is printed, from a separate search for its diffusion in the same cell. The clusters had no such search, so that is left out of the agreement on the binding's sign.", "definitions": "A cluster is heaped if an atom sits on top of others, or stands over 1.2 Å above one and clearly further from the slab, so an upright one counts. Any other is called flat, and can be tilted, puckered or even three-dimensional. Either may be a saddle. One under which a bond of the slab has parted counts apart, as reacted. Reactions, alloying and defects weren't searched for. But for their difference, the energies are of the lower of flat and heaped, and a positive binding is a gain.", "known_errors": "This method missed our own marks against measurements. In r²SCAN+rVV10, dimers' binding on metals had a median error of 47% (0.09 eV; always guessing the measured median gives 34%), too strong in 6 of 14, with the right sign in 10 of 11 changes over 0.1 eV. Lone atoms' binding, nearly all on metals, had a median error of 26% (0.53 eV; always guessing the measured median gives 15%), too strong in 21 of 26, with the right sign in 48 of 62 changes over 0.1 eV. Whether the flat cluster of six is the lower gave the observed wetting in 50 of 59 pairs, and wrongly said 'wets' in 9 and 'does not wet' in 0, while guessing that metals alone are wetted gets 50. No nitride, silica or passivated face was among these. A search of twice the effort from another seed, on 25 random pairs of this sort, ended over 0.1 eV lower for 8 of 129 structures and as much higher for 1 (by at most 1.2 eV, or 11% of that one's binding against free atoms). It found 6 forms that the first hadn't, and missed 3. With a denser mesh (and a metal one layer thicker) or a wider sheet, the binding per atom of 12 clusters of four against free atoms moved by at most 0.09 eV (2%). Heaped less flat moved by at most 0.11 eV (10% of its mean size), but for one case whose new search missed the lowest heap, by 2.0 eV.", "doubts": ["Some of these results are doubtful; see the notes after them."], "energies_eV": {"heaped less flat, for the whole cluster (positive if flat is lower)": {"r²SCAN+rVV10": -2.16, "PBEsol": -2.22, "rev-vdW-DF2": -2.11}, "binding per atom, against lone adatoms": {"r²SCAN+rVV10": 2.68, "PBEsol": 3.42, "rev-vdW-DF2": 3.45}, "binding of the last atom, against a lone adatom": {"r²SCAN+rVV10": 3.74, "PBEsol": 4.66, "rev-vdW-DF2": 4.5}, "energy per atom over the bulk metal": {"r²SCAN+rVV10": 3.02, "PBEsol": 2.9, "rev-vdW-DF2": 2.83}, "binding per atom, against free atoms": {"r²SCAN+rVV10": 2.97, "PBEsol": 4.22, "rev-vdW-DF2": 3.93}, "binding against two clusters, of 4 and 2 atoms": {"r²SCAN+rVV10": 4.72, "PBEsol": 5.14, "rev-vdW-DF2": 4.69}, "binding against two clusters, of 3 and 3 atoms": {"r²SCAN+rVV10": 5.66, "PBEsol": 5.66, "rev-vdW-DF2": 5.23}}, "agreement_on_the_sign": {"heaped less flat, for the whole cluster (positive if flat is lower)": "all 3 methods agree"}, "structures_in_r²SCAN+rVV10": {"surface_cell_ang": [[12.27, 0.0], [6.14, 10.63]], "flat": {"shape": "planar", "raised_atoms": 0, "distances_between_neighbours_ang": [2.14, 2.14, 2.35, 2.49, 2.5, 2.59, 2.59, 2.87, 2.87], "each_atom's_nearest_in_the_slab_ang": ["C 2.28, C 2.37, C 2.37, C 2.57, C 2.57", "C 2.22, C 2.51", "C 2.18", "C 2.27, C 2.48, C 2.55", "C 2.22, C 2.51", "C 2.28, C 2.48, C 2.55"], "heights_over_the_clean_slab's_highest_atom_but_H_ang": [1.78, 2.2, 2.19, 2.23, 2.2, 2.24], "largest_move_of_a_slab_atom_but_H_ang": 0.24, "bader_charge_e": 2.12, "atoms'_Hirshfeld_moments_muB": [-0.8, 0.4, 0.4, 0.0, 0.4, 0.0], "moment_of_the_cell_muB": 0.0, "work_function_eV": 4.11, "binding_within_the_cluster_lifted_off_and_frozen_eV": 12.94, "binding_of_that_frozen_cluster_to_the_slab_eV": 2.71, "distance_to_its_periodic_image_ang": 7.4, "atoms_from_its_middle_ang": ["Mo 0.00 1.63 -0.36", "Mo -2.43 0.84 0.06", "Mo 0.00 -0.69 0.05", "Mo -2.42 -1.31 0.09", "Mo 2.43 0.84 0.06", "Mo 2.41 -1.31 0.10"], "nearest_slab_atoms_ang": ["C 0.00 -0.85 -2.12", "C 2.46 0.59 -2.14", "C -2.45 0.59 -2.15", "C -2.46 -0.87 -2.14", "C 0.00 0.59 -2.39", "C 2.47 -0.87 -2.13", "C 1.23 1.30 -2.36", "C -1.22 1.30 -2.37", "C -1.24 -1.57 -2.08", "C 1.24 -1.57 -2.08", "C -3.69 1.29 -2.06", "C 3.70 1.29 -2.06", "C -3.69 -1.57 -2.10", "C 3.70 -1.57 -2.09", "C -1.23 2.73 -2.33", "C 1.23 2.73 -2.33", "C 0.00 3.43 -2.34", "C -1.23 -3.00 -2.11", "C 1.23 -3.00 -2.11", "C -3.69 -2.99 -2.11", "C 3.69 -2.99 -2.11", "C -3.69 2.71 -2.11", "C 3.69 2.71 -2.11", "C -4.91 0.57 -2.02", "C 4.92 0.57 -2.02", "C -2.45 -3.69 -2.13", "C 2.46 -3.69 -2.13", "C -4.92 -0.85 -2.06", "C 4.92 -0.85 -2.06"]}, "heaped": {"shape": "three-dimensional", "raised_atoms": 2, "distances_between_neighbours_ang": [2.35, 2.37, 2.37, 2.37, 2.37, 2.42, 2.42, 2.65, 2.65, 2.83, 2.83, 2.99], "each_atom's_nearest_in_the_slab_ang": ["C 2.31, C 2.54", "C 4.18", "C 4.18", "C 2.31, C 2.54", "C 2.30, C 2.34, C 2.40, C 2.45, C 2.56, C 2.60", "C 2.30, C 2.34, C 2.40, C 2.45, C 2.56, C 2.60"], "heights_over_the_clean_slab's_highest_atom_but_H_ang": [2.12, 3.9, 3.9, 2.11, 1.8, 1.8], "largest_move_of_a_slab_atom_but_H_ang": 0.27, "bader_charge_e": 1.66, "atoms'_Hirshfeld_moments_muB": [0.2, -0.1, 0.1, -0.2, -0.5, 0.5], "moment_of_the_cell_muB": 0.0, "work_function_eV": 3.35, "binding_within_the_cluster_lifted_off_and_frozen_eV": 13.94, "binding_of_that_frozen_cluster_to_the_slab_eV": 3.87, "distance_to_its_periodic_image_ang": 8.2, "atoms_from_its_middle_ang": ["Mo 1.39 -0.55 -0.49", "Mo -0.05 -1.18 1.30", "Mo 0.04 1.18 1.30", "Mo -1.39 0.55 -0.49", "Mo 0.93 1.80 -0.81", "Mo -0.93 -1.80 -0.81"], "nearest_slab_atoms_ang": ["C 0.01 1.44 -2.88", "C -0.01 -1.44 -2.88", "C -1.24 0.72 -2.79", "C 1.24 -0.72 -2.79", "C 1.24 0.72 -2.86", "C -1.24 -0.72 -2.86", "C 0.00 2.86 -2.76", "C 0.00 -2.86 -2.76", "C -2.47 -1.42 -2.68", "C 2.47 1.42 -2.68", "C 2.46 -1.43 -2.63", "C -2.46 1.43 -2.63", "C -1.23 -3.56 -2.65", "C 1.23 3.56 -2.65", "C -2.46 -2.85 -2.63", "C 2.46 2.85 -2.63", "C -3.69 0.71 -2.53", "C 3.69 -0.71 -2.53", "C -2.46 2.85 -2.60", "C 2.46 -2.85 -2.60", "C -1.24 3.56 -2.66", "C 1.24 -3.56 -2.66", "C -3.70 -0.71 -2.57", "C 3.70 0.71 -2.57"]}}, "lone_adatom": {"binding_against_the_free_atom_eV": {"r²SCAN+rVV10": 0.29, "PBEsol": 0.8, "rev-vdW-DF2": 0.48}, "in_r²SCAN+rVV10": {"each_atom's_nearest_in_the_slab_ang": ["C 2.58, C 2.68"], "heights_over_the_clean_slab's_highest_atom_but_H_ang": [2.57], "largest_move_of_a_slab_atom_but_H_ang": 0.06, "bader_charge_e": 0.25, "atoms'_Hirshfeld_moments_muB": [5.4], "moment_of_the_cell_muB": 6.0, "work_function_eV": 4.17}}, "free_atom's_unpaired_electrons": {"r²SCAN+rVV10": 6.0, "PBEsol": 6.0, "rev-vdW-DF2": 6.0}, "bulk_metal_cohesive_energy_eV": {"r²SCAN+rVV10": 5.99, "PBEsol": 7.12, "rev-vdW-DF2": 6.76}, "clean_slab_in_r²SCAN+rVV10": {"work_function_eV": 4.27}, "other_runs": "Those of the lone adatom, the clean slab and the other references are in this pair's record of two atoms, and each smaller cluster's in its own.", "notes_on_the_results": {"doubts": ["The program questioned the state or energy of the heaped cluster of 5 in PBEsol (reoriented_spins), the heaped cluster of 5 in rev-vdW-DF2 (reoriented_spins) and the heaped cluster in r²SCAN+rVV10 (unconfirmed_state)."]}, "run_times": ["relaxations with a learned potential, and not DFT, 5 runs (56 atoms): 2 to 30 s each on one shared H100.", "search for a cluster's structures on the learned potential PET-MAD-S v1.6.0 (56 atoms): 766 s on 8 vCPUs (AMD EPYC).", "search for a cluster's structures on the learned potential PET-OMat-S v1.0.0 (56 atoms): 535 s on 8 vCPUs (AMD EPYC).", "r²SCAN+rVV10 points of a first look at a cluster, in the DFT code, 12 runs (56 atoms): 94 to 286 s each on 8 vCPUs (AMD EPYC).", "r²SCAN+rVV10 points of a first look at a cluster (first steps chosen on PET-MAD-S v1.6.0, corrected to them), in the DFT code, 5 runs (56 atoms): 146 to 269 s each on 8 vCPUs (AMD EPYC).", "r²SCAN+rVV10 points of a first look at a cluster (first steps chosen on PET-OMat-S v1.0.0, corrected to them), in the DFT code, 7 runs (56 atoms): 106 to 201 s each on 8 vCPUs (AMD EPYC).", "r²SCAN+rVV10 points that relax a cluster (first steps chosen on PET-OMat-S v1.0.0, corrected to them), in the DFT code, 5 runs (56 atoms): 68 to 509 s each on 8 vCPUs (AMD EPYC).", "r²SCAN+rVV10 points that relax a cluster, in the DFT code, 3 runs (56 atoms): 82 to 111 s each on 8 vCPUs (AMD EPYC).", "r²SCAN+rVV10 points that relax a cluster, with the search for lower states (first steps chosen on PET-OMat-S v1.0.0, corrected to them), in the DFT code, 2 runs (56 atoms): 184 to 273 s each on 16 vCPUs (AMD EPYC).", "r²SCAN+rVV10 points that relax a cluster, with the search for lower states, in the DFT code (56 atoms): 448 s on 16 vCPUs (AMD EPYC).", "PBEsol points that relax a cluster, with the search for lower states (first steps chosen on PET-OMat-S v1.0.0, corrected to them), in the DFT code (56 atoms): 402 s on 16 vCPUs (AMD EPYC).", "rev-vdW-DF2 points that relax a cluster, with the search for lower states (first steps chosen on PET-OMat-S v1.0.0, corrected to them), in the DFT code (56 atoms): 289 s on 16 vCPUs (AMD EPYC).", "r²SCAN+rVV10 single points of a cluster lifted off its slab, with the search for lower states, in the DFT code, 2 runs (6 atoms): 168 to 274 s each on 8 vCPUs (AMD EPYC).", "PBEsol points that relax a cluster, with the search for lower states, in the DFT code (56 atoms): 197 s on 16 vCPUs (AMD EPYC).", "rev-vdW-DF2 points that relax a cluster, with the search for lower states, in the DFT code (56 atoms): 245 s on 16 vCPUs (AMD EPYC)."]}